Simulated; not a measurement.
{"material": "I4/mmm Bi₂O₂Te(103) on Pnma Sb₂Se₃(101)", "family": "junctions of semiconductors and insulators", "design": {"substrate": "Sb2Se3", "film": "Bi2O2Te", "fit": 1}, "method": "One abrupt interface between two stoichiometric slabs in vacuum, at 0 K, with the film strained to the substrate. Indices are on the axes of each space group's standard setting. Each crystal was relaxed beforehand in r²SCAN+rVV10 in VASP. The learned potential PET-MAD ranked its faces and endings, and with D3 chose the arrangement, and but for magnetic metals and some other magnets set the film's thinning and inner displacements and each slab's far face, which DFT holds as they are. r²SCAN+rVV10 in our DFT code (PAW, 480 eV, dipole correction) relaxed up to 6 Å on each side of the interface, and the same atoms of each slab alone, for up to three pairs of endings. The values are those of the pair with the highest work of separation less the cost of its two cuts, which is the potential's less what the bare slabs gain in DFT. Band edges are those of the unstrained bulk crystals in HSE06, plus any spin–orbit shift, lined up by the atoms' potentials in each slab's middle, and followed to the interface along any field there. The spin–orbit shifts of Bi₂O₂Te are HSE06's own, on that build. They're how far the whole zone's edges move, against the mean potential, when the coupling is turned on. The spin–orbit shifts of Sb₂Se₃ are from r²SCAN in VASP. A bare slab's levels follow its field only until a band edge reaches the Fermi level, but the dipole follows it all the way, as the joined cell's levels do.", "check_against_measurements": {"summary": "The valence offsets were compared with published measurements on 103 pairs, whatever face was measured, and the conduction offsets on 40, many of them derived from measured gaps. They were 0.91 and 0.93 eV off (root mean square). Half of the valence offsets were within 0.38 eV, but 19 missed by over 1 eV, and the worst by 3.9 eV. Sorted afterwards, those with a face that is said to be made neutral by a partly filled plane, or with a warning of a field, did no better than predicting no change, and those with a gap of over 6 eV were about 1.2 eV off. The work and the dipole are unchecked. About a fifth of the library was added after this comparison: most of its magnets, ordered alloys and semimetals, every crystal of over 24 atoms, and those with Pr, Nd or a noble gas.", "properties": {"valence offset": {"bar": "missed, with a mean error in a change of 0.92 eV, against a bar of 0.35 and 1.76 for predicting no change", "least_change_taken_as_resolved": "0.95 eV"}, "conduction offset": {"bar": "missed, with a mean error in a change of 0.70 eV, against a bar of 0.35 and 1.42 for predicting no change", "least_change_taken_as_resolved": "0.95 eV"}}}, "known_limit": "Our DFT code often warns that a k-mesh, which is shifted off Γ, lacks the crystal's symmetry. For 107 bulk crystals with that warning, the HSE06 gaps were within 0.1 eV of VASP's. Its effect on the slabs is untested.", "warnings": ["Nothing tests how far the two crystals would react in time, or whether this interface could be grown. Other faces, endings or oxygen contents can give very different values."], "caution": "Some of these results are doubtful; see the notes after them.", "substrate": {"formula": "Sb2Se3", "space_group": "Pnma", "lattice_lengths_A": [11.993, 3.991, 11.636], "face": "(101)", "cells_in_the_ending": 1, "outer_planes_before_relaxing": "Se, Se at 1.4 Å, Sb at 1.8 Å, SbSe at 2.2 Å", "on_the_relaxed_bare_face": "each element's outermost atom lies at a depth of 0.0 Å for Se and 1.7 Å for Sb", "hse06_gap_eV": 1.34, "r2scan_rvv10_gap_without_spin_orbit_coupling_eV": 1.12, "spin_orbit_coupling_included": true, "bare_ionisation_energy_eV": 5.89, "bare_electron_affinity_eV": 4.55}, "film": {"formula": "Bi2O2Te", "space_group": "I4/mmm", "lattice_lengths_A": [3.98, 3.98, 12.696], "face": "(103)", "cells_in_the_ending": 1, "outer_planes_before_relaxing": "O, Bi₂Te at 0.7 Å, O at 1.4 Å, O at 2.9 Å", "on_the_relaxed_bare_face": "each element's outermost atom lies at a depth of 0.0 Å for O, 0.6 Å for Bi and 0.7 Å for Te", "note": "The lattice lengths are the unstrained crystal's, and the bare levels the strained film's.", "hse06_gap_eV": 0.1, "r2scan_rvv10_gap_without_spin_orbit_coupling_eV": 0.18, "spin_orbit_coupling_included": true, "bare_ionisation_energy_eV": 4.76, "bare_electron_affinity_eV": 4.66}, "fit": "2 cells of Bi₂O₂Te(103) on 1 of Sb₂Se₃(101), with [010] along [010], in 66.7 Å² and 140 atoms; the film is strained by +0.3% and −4.1% in the plane and +2.0% along its normal", "values": {"valence_offset_eV": 0.35, "conduction_offset_eV": -0.89, "work_of_separation_J_per_m2": 0.65, "shortest_distance_across_A": 2.85, "interface_dipole_eV": -0.74, "alignment": "straddling (type I), with the lower conduction edge in Bi₂O₂Te and the higher valence edge in Bi₂O₂Te"}, "standard_errors": {}, "definitions": {"valence_offset_eV": "The film's valence edge less the substrate's.", "conduction_offset_eV": "The film's conduction edge less the substrate's.", "work_of_separation_J_per_m2": "The energy to part the interface into two relaxed slabs, with the film still strained.", "shortest_distance_across_A": "The shortest distance between an atom of the substrate and one of the film.", "interface_dipole_eV": "How far joining raises the film's levels against the substrate's, from where a common vacuum level puts them."}, "search": ["the learned potential PET-MAD, with D3's dispersion, relaxed 32 placings, and has a work of separation of 0.63 J/m² for this one", "Sb₂Se₃ ends, before relaxing and in one cell of its face, in Se, Se at 1.4 Å, Sb at 1.8 Å, SbSe at 2.2 Å", "Bi₂O₂Te ends, before relaxing and in one cell of its face, in O, Bi₂Te at 0.7 Å, O at 1.4 Å, O at 2.9 Å"], "other_endings": [], "bonding": "shortest distance across 2.85 Å (Te–Sb, the film's atom first); contacts within 1.17 times their covalent radii and 0.7 Å of both atoms' shortest: Te–Sb 3.0 per nm² at 2.85–3.17 Å, Bi–Se 3.0 per nm² at 2.86–2.91 Å", "structure": {"cell_A": [[3.991, 0.0, 0.0], [0.0, 16.71, 0.0], [0.0, 0.0, 61.44]], "symbols": "Se Se Sb Se Sb Sb Se Sb Se Se Se Se Sb Se Sb Sb Se Sb Se Se Se Se Sb Se Sb Sb Se Sb Se Se Se Se Sb Se Sb Sb Se Sb Se Se Se Se Sb Se Sb Sb Se Sb Se Se Se Se Sb Se Sb Sb Se Sb Se Se O Bi Te Bi O O Bi Te Bi O O Bi Te Bi O O Bi Te Bi O O Bi Te Bi O O Bi Te Bi O O Bi Te Bi O O Bi Te Bi O O Bi Te Bi O O Bi Te Bi O O Bi Te Bi O O Bi Te Bi O O Bi Te Bi O O Bi Te Bi O O Bi Te Bi O O Bi Te Bi O", "substrate_atoms": 60, "positions_from_the_learned_potential_A": [[3.0, 14.91, 6.53], [1.0, 11.79, 7.79], [1.0, 14.41, 8.19], [0.99, 8.28, 8.23], [2.98, 6.59, 8.69], [2.99, 11.04, 9.62], [1.0, 4.12, 9.65], [2.99, 2.0, 10.27], [3.0, 13.41, 10.63], [1.0, 0.18, 10.99], [2.99, 6.96, 11.28], [1.0, 10.4, 11.8], [0.99, 5.1, 12.03], [2.99, 2.97, 12.66], [1.0, 12.84, 12.68], [1.0, 0.63, 13.64], [2.99, 15.55, 13.8], [2.99, 9.5, 14.14], [2.99, 12.14, 14.52], [2.99, 6.31, 14.71], [1.0, 9.39, 15.93], [1.0, 3.56, 16.13], [1.0, 6.2, 16.51], [1.0, 0.15, 16.84], [2.99, 15.07, 17.01], [2.99, 2.85, 17.97], [1.0, 12.73, 17.99], [2.99, 10.6, 18.6], [2.99, 5.29, 18.88], [1.0, 8.78, 19.36], [2.99, 15.53, 19.64], [1.0, 2.3, 20.12], [1.0, 13.71, 20.4], [2.99, 11.58, 21.01], [1.0, 4.74, 21.03], [1.0, 9.23, 21.99], [2.99, 7.45, 22.16], [2.99, 1.4, 22.49], [2.99, 4.04, 22.87], [2.99, 14.92, 23.06], [1.0, 1.29, 24.29], [1.0, 12.16, 24.48], [1.0, 14.81, 24.86], [1.0, 8.76, 25.2], [2.99, 6.97, 25.36], [2.99, 11.46, 26.32], [1.0, 4.6, 26.35], [2.99, 2.46, 27.1], [3.0, 13.94, 27.17], [1.0, 0.67, 27.87], [3.0, 7.47, 28.0], [1.0, 10.98, 28.45], [1.0, 5.68, 28.71], [3.0, 3.53, 29.51], [0.99, 13.44, 29.29], [1.0, 1.37, 30.54], [3.0, 16.26, 30.81], [3.0, 9.75, 30.84], [2.99, 12.73, 31.08], [1.0, 7.86, 31.05], [1.0, 3.7, 54.91], [1.0, 5.87, 54.35], [2.99, 8.43, 54.3], [2.97, 2.84, 54.15], [2.99, 5.01, 53.55], [1.0, 6.2, 52.13], [1.01, 8.46, 51.6], [1.01, 2.73, 51.43], [3.0, 5.37, 51.24], [3.0, 7.57, 50.67], [1.0, 8.89, 49.23], [3.0, 2.74, 48.57], [1.0, 5.39, 48.48], [3.0, 8.0, 48.4], [1.01, 1.87, 47.73], [3.0, 3.15, 46.28], [3.0, 5.35, 45.61], [1.0, 8.0, 45.53], [1.0, 2.26, 45.44], [1.01, 4.48, 44.78], [3.0, 5.76, 43.32], [3.0, 7.97, 42.65], [3.0, 2.26, 42.57], [1.0, 4.87, 42.48], [1.01, 7.1, 41.82], [3.0, 8.37, 40.36], [1.0, 2.23, 39.7], [3.0, 4.87, 39.62], [1.0, 7.49, 39.53], [1.01, 9.71, 38.87], [1.0, 2.64, 37.41], [1.0, 4.83, 36.8], [3.0, 7.52, 36.73], [3.0, 1.69, 36.57], [3.0, 3.99, 35.94], [1.0, 5.17, 34.53], [1.0, 7.39, 33.85], [3.0, 10.06, 33.67], [3.0, 4.36, 33.73], [3.0, 6.49, 33.23], [2.99, 12.05, 54.91], [2.99, 14.23, 54.35], [1.0, 0.08, 54.3], [0.98, 11.2, 54.15], [1.0, 13.36, 53.55], [3.0, 14.56, 52.13], [3.0, 0.11, 51.6], [3.0, 11.09, 51.43], [1.0, 13.73, 51.24], [1.0, 15.92, 50.67], [3.0, 0.53, 49.23], [1.0, 11.09, 48.57], [3.0, 13.74, 48.48], [1.0, 16.35, 48.4], [3.0, 10.23, 47.73], [1.0, 11.5, 46.28], [1.0, 13.71, 45.61], [3.0, 16.36, 45.53], [3.0, 10.61, 45.44], [3.0, 12.84, 44.78], [1.0, 14.12, 43.32], [1.0, 16.32, 42.65], [1.0, 10.61, 42.57], [3.0, 13.23, 42.48], [3.0, 15.45, 41.82], [1.0, 0.02, 40.36], [3.0, 10.58, 39.7], [1.0, 13.23, 39.62], [3.0, 15.84, 39.53], [3.0, 1.36, 38.87], [3.0, 10.99, 37.41], [3.0, 13.24, 36.73], [1.0, 15.88, 36.7], [1.0, 10.1, 36.62], [1.0, 12.34, 35.93], [3.0, 13.6, 34.5], [2.99, 15.85, 33.67], [1.0, 1.76, 33.7], [1.0, 12.82, 33.64], [1.0, 14.92, 33.11]], "relaxed_positions_A": [[3.0, 14.91, 6.53], [1.0, 11.79, 7.79], [1.0, 14.41, 8.19], [0.99, 8.28, 8.23], [2.98, 6.59, 8.69], [2.99, 11.04, 9.62], [1.0, 4.12, 9.65], [2.99, 2.0, 10.27], [3.0, 13.41, 10.63], [1.0, 0.18, 10.99], [2.99, 6.96, 11.28], [1.0, 10.4, 11.8], [0.99, 5.1, 12.03], [2.99, 2.97, 12.66], [1.0, 12.84, 12.68], [1.0, 0.63, 13.64], [2.99, 15.55, 13.8], [2.99, 9.5, 14.14], [2.99, 12.14, 14.52], [2.99, 6.31, 14.71], [1.0, 9.39, 15.93], [1.0, 3.56, 16.13], [1.0, 6.2, 16.51], [1.0, 0.15, 16.84], [2.99, 15.07, 17.01], [2.99, 2.85, 17.97], [1.0, 12.73, 17.99], [2.99, 10.6, 18.6], [2.99, 5.29, 18.88], [1.0, 8.78, 19.36], [2.99, 15.53, 19.64], [1.0, 2.3, 20.12], [1.0, 13.71, 20.4], [2.99, 11.58, 21.01], [1.0, 4.74, 21.03], [1.0, 9.23, 21.99], [2.99, 7.45, 22.16], [2.99, 1.4, 22.49], [2.99, 4.04, 22.87], [2.99, 14.92, 23.06], [1.0, 1.29, 24.29], [1.0, 12.16, 24.48], [1.0, 14.81, 24.86], [1.0, 8.76, 25.2], [2.99, 6.97, 25.36], [2.99, 11.46, 26.32], [1.0, 4.61, 26.33], [3.0, 2.46, 27.1], [2.99, 13.93, 27.18], [1.0, 0.66, 27.85], [3.0, 7.49, 27.98], [1.0, 10.98, 28.44], [1.0, 5.69, 28.69], [3.0, 3.53, 29.49], [1.0, 13.43, 29.31], [1.0, 1.35, 30.52], [3.0, 16.23, 30.77], [3.0, 9.76, 30.86], [2.99, 12.74, 31.11], [1.0, 7.88, 31.03], [0.99, 3.7, 54.94], [0.99, 5.88, 54.39], [2.99, 8.44, 54.33], [2.97, 2.85, 54.18], [2.99, 5.01, 53.58], [1.0, 6.21, 52.16], [1.0, 8.47, 51.63], [1.01, 2.74, 51.46], [2.99, 5.38, 51.28], [2.99, 7.57, 50.7], [1.0, 8.89, 49.27], [3.0, 2.75, 48.6], [1.0, 5.39, 48.52], [2.99, 8.01, 48.43], [1.0, 1.88, 47.77], [2.99, 3.15, 46.31], [3.0, 5.36, 45.64], [1.0, 8.01, 45.56], [1.0, 2.27, 45.47], [1.0, 4.49, 44.81], [2.99, 5.77, 43.35], [3.0, 7.97, 42.69], [3.0, 2.27, 42.61], [1.0, 4.88, 42.52], [1.0, 7.1, 41.86], [2.99, 8.38, 40.4], [1.0, 2.23, 39.73], [3.0, 4.88, 39.65], [1.0, 7.49, 39.56], [1.0, 9.72, 38.9], [1.0, 2.63, 37.44], [1.0, 4.83, 36.8], [3.0, 7.53, 36.74], [3.0, 1.69, 36.62], [3.0, 3.99, 35.94], [1.0, 5.16, 34.53], [1.0, 7.38, 33.85], [3.0, 10.06, 33.7], [3.0, 4.35, 33.74], [3.0, 6.48, 33.23], [2.99, 12.06, 54.94], [2.99, 14.23, 54.39], [1.0, 0.09, 54.33], [0.98, 11.2, 54.18], [0.99, 13.37, 53.58], [2.99, 14.56, 52.16], [3.0, 0.11, 51.63], [3.0, 11.09, 51.46], [1.0, 13.73, 51.28], [1.0, 15.93, 50.7], [2.99, 0.54, 49.27], [1.0, 11.1, 48.6], [3.0, 13.75, 48.52], [1.0, 16.36, 48.43], [3.0, 10.23, 47.77], [1.0, 11.51, 46.31], [1.0, 13.71, 45.64], [3.0, 16.36, 45.56], [2.99, 10.62, 45.47], [3.0, 12.85, 44.81], [1.0, 14.12, 43.35], [1.0, 16.33, 42.69], [1.0, 10.62, 42.61], [2.99, 13.23, 42.52], [3.0, 15.46, 41.86], [1.0, 0.03, 40.4], [3.0, 10.59, 39.73], [1.0, 13.23, 39.65], [2.99, 15.85, 39.56], [3.0, 1.36, 38.9], [3.0, 11.0, 37.43], [3.0, 13.24, 36.75], [1.0, 15.88, 36.71], [1.0, 10.1, 36.67], [1.0, 12.35, 35.95], [3.0, 13.6, 34.52], [3.0, 15.82, 33.66], [1.0, 1.75, 33.67], [1.0, 12.8, 33.67], [1.0, 14.9, 33.12]], "largest_force_eV_per_A": 0.054}, "notes_on_the_results": {"warnings": ["Spin–orbit coupling may close or invert Bi₂O₂Te's gap, so its edges may be out by a few tenths of an eV.", "The joined cell has rearranged, moving an atom of Se in Sb₂Se₃ by 2.6 Å, and another search could end elsewhere.", "The comparison with measurements had no search of the whole zone, and took every spin–orbit shift from r²SCAN, so it doesn't test how the edges of Bi₂O₂Te are found here."]}, "run_times": ["structure search with the learned potential PET-MAD and D3 (140 atoms): 383 s on 16 vCPUs (AMD EPYC).", "r²SCAN+rVV10 potentials and edges of a bulk crystal in our DFT code, 2 runs (5 to 20 atoms): 5 to 27 s each on 16 vCPUs (AMD EPYC, Intel Xeon).", "HSE06 band edges of a bulk crystal in our DFT code, 2 runs (5 to 20 atoms): 6 to 43 s each on 16 vCPUs (AMD EPYC).", "r²SCAN+rVV10 relaxation of a slab in our DFT code, 3 runs (60 to 140 atoms): 150 to 693 s each on 16 vCPUs (Intel Xeon).", "r²SCAN+rVV10 single point of a slab in our DFT code, 3 runs (60 to 140 atoms): 126 to 441 s each on 16 vCPUs (Intel Xeon).", "HSE06 band edges of Sb₂Se₃, at listed points and over the zone, in our DFT code (20 atoms): 54 s on 16 vCPUs (Intel Xeon).", "HSE06 band edges of Bi₂O₂Te, at listed points and over the zone, in our DFT code (5 atoms): 12 s on 16 vCPUs (AMD EPYC).", "HSE06 band edges of Bi₂O₂Te over the zone, without and with spin–orbit coupling, each started from r²SCAN, in our DFT code (5 atoms): 234 s on 16 vCPUs (Intel Xeon)."]}